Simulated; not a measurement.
{"series": "Au clusters on monolayer WS₂", "what_changes": "the number of atoms", "about": "These values are gathered from the members' own records, and the series may have further members that aren't given here. A pair of members is compared in the methods that have both. The methods disagree on it if two put it in opposite orders, each by more than any stated margin, and it's otherwise too close to tell if one is within that margin. Signs are counted likewise. A percentage is null where the mean size is within the margin. Agreement between methods doesn't show that they're right.", "quantities": [{"quantity": "heaped less flat, for the whole cluster (positive if flat is lower), in eV", "methods_and_checks": ["Slab DFT in our DFT code, on the lowest flat and heaped clusters that a search with learned potentials and DFT found. Each semilocal method relaxed those, and any hybrid's or VASP's values are single points. A positive binding is a gain. One that breaks or much stretches a bond of the slab counts as reacted, and is used only where no other was found, or where most clusters react. A cluster is heaped if an atom sits on top of others, or stands over 1.2 Å above one and clearly further from the slab, so an upright one counts. Any other is called flat, and can be tilted, puckered or even three-dimensional. Either may be a saddle. This method missed our own marks against measurements. In r²SCAN+rVV10, dimers' binding on metals had a median error of 47% (0.09 eV; always guessing the measured median gives 34%), too strong in 6 of 14, with the right sign in 10 of 11 changes over 0.1 eV. Lone atoms' binding, nearly all on metals, had a median error of 26% (0.53 eV; always guessing the measured median gives 15%), too strong in 21 of 26, with the right sign in 48 of 62 changes over 0.1 eV. Whether the flat cluster of six is the lower gave the observed wetting in 50 of 59 pairs, and wrongly said 'wets' in 9 and 'does not wet' in 0, while guessing that metals alone are wetted gets 50. No nitride, silica or passivated face was among these. The search can miss a form's lowest cluster, and the slab, its mesh or a sheet's cell can be too small. A search of twice the effort from another seed, on 25 random pairs whose surface mostly stays intact, ended over 0.1 eV lower for 8 of 129 structures and as much higher for 1 (by at most 1.2 eV, or 11% of that one's binding against free atoms). It found 6 forms that the first hadn't, and missed 3. With a denser mesh (and a metal one layer thicker) or a wider sheet, the binding per atom of 12 clusters of four against free atoms moved by at most 0.09 eV (2%). Heaped less flat moved by at most 0.11 eV (10% of its mean size), but for one case whose new search missed the lowest heap, by 2.0 eV."], "members": [{"member": "2 atoms", "r²SCAN+rVV10": -0.67, "PBEsol": -0.68, "HSE06+D3(BJ)": -0.54}, {"member": "5 atoms", "note": "Its flat form's atoms differ in height by 1.1 Å, so that form isn't a level layer. Its own record lists doubts.", "r²SCAN+rVV10": -0.3, "PBEsol": -0.36}, {"member": "6 atoms", "note": "Its flat form's atoms differ in height by 1.0 Å, so that form isn't a level layer. Its own record lists doubts.", "r²SCAN+rVV10": -0.16, "PBEsol": -0.38, "rev-vdW-DF2": -0.18, "HSE06+D3(BJ)": 0.2}], "agreement": {"margin": 0.05, "all methods": {"on_each_member's_sign": {"agree": 2, "disagree": 1}, "on_each_pair's_order": {"agree": 2, "disagree": 0, "too_close_to_tell": 1}}, "PBEsol against r²SCAN+rVV10": {"on_each_member's_sign": {"agree": 3, "disagree": 0}, "on_each_pair's_order": {"agree": 2, "disagree": 0, "too_close_to_tell": 1}, "mean_difference": -0.0967, "mean_absolute_difference_as_percent_of_the_mean_size": 25.7, "mean_absolute_difference_in_changes_between_members_as_percent_of_their_mean_size": 41.2}, "HSE06+D3(BJ) against r²SCAN+rVV10": {"on_each_member's_sign": {"agree": 1, "disagree": 1}, "on_each_pair's_order": {"agree": 1, "disagree": 0}, "mean_difference": 0.245, "mean_absolute_difference_as_percent_of_the_mean_size": 59.0, "mean_absolute_difference_in_changes_between_members_as_percent_of_their_mean_size": 45.1}}}, {"quantity": "binding of the last atom, against a lone adatom, in eV", "methods_and_checks": ["Slab DFT in our DFT code, on the lowest flat and heaped clusters that a search with learned potentials and DFT found. Each semilocal method relaxed those, and any hybrid's or VASP's values are single points. A positive binding is a gain. One that breaks or much stretches a bond of the slab counts as reacted, and is used only where no other was found, or where most clusters react. A cluster is heaped if an atom sits on top of others, or stands over 1.2 Å above one and clearly further from the slab, so an upright one counts. Any other is called flat, and can be tilted, puckered or even three-dimensional. Either may be a saddle. This method missed our own marks against measurements. In r²SCAN+rVV10, dimers' binding on metals had a median error of 47% (0.09 eV; always guessing the measured median gives 34%), too strong in 6 of 14, with the right sign in 10 of 11 changes over 0.1 eV. Lone atoms' binding, nearly all on metals, had a median error of 26% (0.53 eV; always guessing the measured median gives 15%), too strong in 21 of 26, with the right sign in 48 of 62 changes over 0.1 eV. Whether the flat cluster of six is the lower gave the observed wetting in 50 of 59 pairs, and wrongly said 'wets' in 9 and 'does not wet' in 0, while guessing that metals alone are wetted gets 50. No nitride, silica or passivated face was among these. The search can miss a form's lowest cluster, and the slab, its mesh or a sheet's cell can be too small. A search of twice the effort from another seed, on 25 random pairs whose surface mostly stays intact, ended over 0.1 eV lower for 8 of 129 structures and as much higher for 1 (by at most 1.2 eV, or 11% of that one's binding against free atoms). It found 6 forms that the first hadn't, and missed 3. With a denser mesh (and a metal one layer thicker) or a wider sheet, the binding per atom of 12 clusters of four against free atoms moved by at most 0.09 eV (2%). Heaped less flat moved by at most 0.11 eV (10% of its mean size), but for one case whose new search missed the lowest heap, by 2.0 eV."], "members": [{"member": "2 atoms", "r²SCAN+rVV10": 2.02, "PBEsol": 2.17, "rev-vdW-DF2": 2.0, "HSE06+D3(BJ)": 1.92}, {"member": "3 atoms", "r²SCAN+rVV10": 1.15, "PBEsol": 1.21, "rev-vdW-DF2": 1.0}, {"member": "4 atoms", "r²SCAN+rVV10": 2.13, "PBEsol": 2.19, "rev-vdW-DF2": 2.03}, {"member": "5 atoms", "note": "Its flat form's atoms differ in height by 1.1 Å, so that form isn't a level layer. Its own record lists doubts.", "r²SCAN+rVV10": 1.41, "PBEsol": 1.51, "rev-vdW-DF2": 1.25}, {"member": "6 atoms", "note": "Its flat form's atoms differ in height by 1.0 Å, so that form isn't a level layer. Its own record lists doubts.", "r²SCAN+rVV10": 2.42, "PBEsol": 2.52, "rev-vdW-DF2": 2.26}], "agreement": {"margin": 0.05, "all methods": {"on_each_member's_sign": {"agree": 5, "disagree": 0}, "on_each_pair's_order": {"agree": 9, "disagree": 0, "too_close_to_tell": 1}}, "PBEsol against r²SCAN+rVV10": {"on_each_member's_sign": {"agree": 5, "disagree": 0}, "on_each_pair's_order": {"agree": 9, "disagree": 0, "too_close_to_tell": 1}, "mean_difference": 0.094, "mean_absolute_difference_as_percent_of_the_mean_size": 5.1, "mean_absolute_difference_in_changes_between_members_as_percent_of_their_mean_size": 6.7}, "rev-vdW-DF2 against r²SCAN+rVV10": {"on_each_member's_sign": {"agree": 5, "disagree": 0}, "on_each_pair's_order": {"agree": 9, "disagree": 0, "too_close_to_tell": 1}, "mean_difference": -0.118, "mean_absolute_difference_as_percent_of_the_mean_size": 6.5, "mean_absolute_difference_in_changes_between_members_as_percent_of_their_mean_size": 10.4}}}, {"quantity": "energy per atom over the bulk metal, in eV", "methods_and_checks": ["Slab DFT in our DFT code, on the lowest flat and heaped clusters that a search with learned potentials and DFT found. Each semilocal method relaxed those, and any hybrid's or VASP's values are single points. A positive binding is a gain. One that breaks or much stretches a bond of the slab counts as reacted, and is used only where no other was found, or where most clusters react. A cluster is heaped if an atom sits on top of others, or stands over 1.2 Å above one and clearly further from the slab, so an upright one counts. Any other is called flat, and can be tilted, puckered or even three-dimensional. Either may be a saddle. This method missed our own marks against measurements. In r²SCAN+rVV10, dimers' binding on metals had a median error of 47% (0.09 eV; always guessing the measured median gives 34%), too strong in 6 of 14, with the right sign in 10 of 11 changes over 0.1 eV. Lone atoms' binding, nearly all on metals, had a median error of 26% (0.53 eV; always guessing the measured median gives 15%), too strong in 21 of 26, with the right sign in 48 of 62 changes over 0.1 eV. Whether the flat cluster of six is the lower gave the observed wetting in 50 of 59 pairs, and wrongly said 'wets' in 9 and 'does not wet' in 0, while guessing that metals alone are wetted gets 50. No nitride, silica or passivated face was among these. The search can miss a form's lowest cluster, and the slab, its mesh or a sheet's cell can be too small. A search of twice the effort from another seed, on 25 random pairs whose surface mostly stays intact, ended over 0.1 eV lower for 8 of 129 structures and as much higher for 1 (by at most 1.2 eV, or 11% of that one's binding against free atoms). It found 6 forms that the first hadn't, and missed 3. With a denser mesh (and a metal one layer thicker) or a wider sheet, the binding per atom of 12 clusters of four against free atoms moved by at most 0.09 eV (2%). Heaped less flat moved by at most 0.11 eV (10% of its mean size), but for one case whose new search missed the lowest heap, by 2.0 eV."], "members": [{"member": "2 atoms", "r²SCAN+rVV10": 1.84, "PBEsol": 1.74, "rev-vdW-DF2": 1.55}, {"member": "3 atoms", "r²SCAN+rVV10": 1.8, "PBEsol": 1.7, "rev-vdW-DF2": 1.55}, {"member": "4 atoms", "r²SCAN+rVV10": 1.53, "PBEsol": 1.43, "rev-vdW-DF2": 1.29}, {"member": "5 atoms", "note": "Its flat form's atoms differ in height by 1.1 Å, so that form isn't a level layer. Its own record lists doubts.", "r²SCAN+rVV10": 1.51, "PBEsol": 1.41, "rev-vdW-DF2": 1.29}, {"member": "6 atoms", "note": "Its flat form's atoms differ in height by 1.0 Å, so that form isn't a level layer. Its own record lists doubts.", "r²SCAN+rVV10": 1.33, "PBEsol": 1.23, "rev-vdW-DF2": 1.12}], "agreement": {"margin": 0.04, "all methods": {"on_each_member's_sign": {"agree": 5, "disagree": 0}, "on_each_pair's_order": {"agree": 8, "disagree": 0, "too_close_to_tell": 2}}, "PBEsol against r²SCAN+rVV10": {"on_each_member's_sign": {"agree": 5, "disagree": 0}, "on_each_pair's_order": {"agree": 8, "disagree": 0, "too_close_to_tell": 2}, "mean_difference": -0.1, "mean_absolute_difference_as_percent_of_the_mean_size": 6.2, "mean_absolute_difference_in_changes_between_members_as_percent_of_their_mean_size": 0.0}, "rev-vdW-DF2 against r²SCAN+rVV10": {"on_each_member's_sign": {"agree": 5, "disagree": 0}, "on_each_pair's_order": {"agree": 8, "disagree": 0, "too_close_to_tell": 2}, "mean_difference": -0.242, "mean_absolute_difference_as_percent_of_the_mean_size": 15.1, "mean_absolute_difference_in_changes_between_members_as_percent_of_their_mean_size": 14.5}}}]}